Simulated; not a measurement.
{"reaction": "CuCl + SiHCl → Cu(SiHCl2)", "what": "Insertion in the gas: SiHCl inserts into the Cu–Cl bond.", "about": "One reaction of two uncharged molecules in the gas. The first is a precursor for atomic layer or chemical vapour deposition, a fragment of one or the product of its earlier exchanges, and the other a co-reactant, etchant, by-product or radical that it may meet. Such reactions run where doses overlap, and are only analogues of those on a surface. The reaction was listed by rule, so the same pair may react faster in another way, and its molecules may never have been made. Each is taken as a monomer, though some, such as BH3 and many of Al's, dimerise. Formulas show which atoms are joined, and no multiple bonds.", "method": {"program": "PySCF 2.15.1, in Gaussian basis sets with density fitting. Elements beyond Kr have scalar-relativistic core potentials, and lighter ones no relativity.", "search": "The learned potential OrbMol-v2 searched each molecule's shapes, conformers and spins. It sought the path from random guesses with the bonds half made, and by drawing the free molecules together, and followed each saddle down on both sides. Isomers of one complex are taken to interconvert freely.", "structures": "The lowest few forms of each molecule and the lowest path's saddles were relaxed in ωB97X-D3(BJ), in def2-TZVP with def2-SVP on C and H. So were that path's intermediates, and the reactants' complex and the deepest one where the potential binds them by over 34 kJ/mol, in one whole spin. That functional also gave the harmonic vibrations (by finite differences), the dipoles, the Mayer bond orders and the Hirshfeld charges, whose free atoms are spherical, spin-restricted Hartree–Fock ones.", "energies": "Single points on those structures in def2-TZVPD, with no counterpoise correction. ωB97M-V is the main method, and each molecule has the spin that is lowest in it. Open shells are unrestricted, and so is a singlet saddle, pair's complex or molecule with a partly filled d shell, where ωB97X-D3(BJ) finds that lower. Those states were tested for stability only in that functional, from which the others start. The d⁰ molecules of Cr, Ru and Os were tested too, unless a doubt says otherwise, but are taken as open shells only where all four functionals prefer that by 8 kJ/mol or more, since exact exchange favours it. Other singlet molecules are restricted and untested. r²SCAN has no exact exchange, and usually puts barriers too low. Spin–orbit coupling is left out, but for the levels of free O, OH and halogen atoms, which are from separate first-order PBE0 runs in our DFT code.", "CCSD(T)": "On restricted Hartree–Fock orbitals with a frozen core, in def2-TZVPP, plus MP2's change on going to def2-QZVPP. It isn't extrapolated to a complete basis. Transition metals' outer s and p shells, and the d shells of Ga to Br and In to I, are correlated in these valence bases with no counterpoise correction, which overbinds their saddles and complexes (by up to 26 kJ/mol, or 39%, in a few tests in MP2).", "thermal_terms": "Ideal gases at 1 bar, of rigid rotors with unscaled harmonic vibrations, each in one conformer. The entropy of modes under about 100 cm⁻¹ is damped by Grimme's formula. All the methods share these terms.", "rates": "Transition-state theory from the free reactants over each saddle, with Eckart's tunnelling. That is in series with their meeting, as hard spheres 5 Å across, and with the products' parting, by detailed balance with such a meeting (or for a single product, with its falling apart at kT/h). They're forward rates, in the limit of high pressure, with any complex in a steady state. An error of 10 kJ/mol changes one eightfold at 300 °C. The shared entropies' error can be tenfold too, and isn't in the spread."}, "known_errors": ["Against measurements on small molecules, ωB97M-V missed three of our five marks. Its reaction enthalpies are off by 7 kJ/mol on average (8%) in 27 cases with no transition metal, which passed, and by 20 (24%) in 14 with one, which missed. Its 16 rates of abstraction are off threefold on average, which passed. Its 12 other rates are off twentyfold, and their changes between like cases by 106%, which missed. The worst are its only two of transition metals: Ti(NMe2)4 with NH3 is ten million times too slow, for no known reason, and Fe(CO)4 with H2, which changes spin, 20,000 times too fast. Its 20 activation energies are off by 7 kJ/mol (42%), which missed. In that order CCSD(T), which lacks that Ti case, is off by 6%, 16%, elevenfold, eightfold and 21%. Four more cases have no calculated rate. Nearly all the rates are of silanes and germanes, and none is of Mo, W, Ru, Rh or Ir, nor of an exchange between centres, a silylation, an addition to an oxo or a transfer of O.", "In 47 random cases with a rate, most of them small, a separate search from other random starts gave one over ten times higher in 1 (2%), by 300,000 times, and over ten times lower in 2.", "DFT refines only the potential's lowest saddle for a stage, unless that fails. "], "molecules": {"CuCl": {"spin": "singlet", "reacting_bonds": ["Cu–Cl 2.08 Å, order 0.94"], "charges_e": ["Cu +0.42"], "dipole_D": 5.57, "symmetry_number": 1}, "SiHCl": {"spin": "singlet", "dipole_D": 1.05, "symmetry_number": 1}, "Cu(SiHCl2)": {"spin": "singlet", "reacting_bonds": ["Cu–Si 2.24 Å, order 1.05", "Si–Cl 2.07 Å, order 1.11"], "charges_e": ["Cu +0.28", "Si +0.10"], "dipole_D": 5.07, "symmetry_number": 1}}, "the_parted_bond_in_the_product": "Cu–Cl 3.55 Å, order 0.03", "reaction_enthalpy_at_298_K_kJ_mol": {"ωB97M-V": -214.7, "PW6B95-D3(BJ)": -227.8, "PBE0-D3(BJ)": -239.7, "r²SCAN-D4": -254.1, "CCSD(T)": -217.4, "range": "39.4 kJ/mol, 17% of their mean size", "signs": "agree"}, "of_which_zero_point_kJ_mol": 10.9, "reaction_entropy_at_298_K_J_mol_K": -149.0, "ωB97M-V_reaction_free_energy_at_1_bar_kJ_mol": {"100 °C": -158.8, "200 °C": -143.6, "300 °C": -128.5, "400 °C": -113.5}, "paths": [{"whole_spin": "singlet", "tries": 64, "path": "The lowest found. A lower one may exist.", "stages": [{"no_barrier": "On the potential the free reactants can fall together into the product with no barrier. ωB97X-D3(BJ) single points at 27 places on that approach, from +0 to -253 kJ/mol over those molecules in their lowest spins, show none over 4 kJ/mol, though one between two of them wouldn't show, and that functional and basis tend to bind more than ωB97M-V does."}], "lowest_complexes_found": [{"what": "the reactants' complex", "enthalpy_over_the_free_reactants_at_298_K_kJ_mol": {"ωB97M-V": -164.5, "PW6B95-D3(BJ)": -170.4, "PBE0-D3(BJ)": -182.6, "r²SCAN-D4": -224.0, "range": "59.5 kJ/mol, 32% of their mean size", "signs": "agree"}, "entropy_at_298_K_J_mol_K": -142.4, "parting": ["Cu–Cl 2.10 Å, order 0.99"], "forming": ["Cu–Si 2.17 Å, order 1.05", "Si–Cl 4.27 Å, order 0.07"], "charge_on_the_first_reactants_atoms_e": -0.18}]}], "rates": {"no_saddle": "The methods enter only by the reaction's free energy, so their agreement says nothing of the rate's error.", "°C": [100, 200, 300, 400], "log10_rate_constant_cm3_per_molecule_and_s": {"hard spheres": [-9.5, -9.4, -9.4, -9.3]}, "ωB97M-V_log10_chance_per_collision": [0.0, 0.0, 0.0, 0.0], "ωB97M-V_limited_at_300_°C_by": "the reactants' meeting, so this is only a ceiling, and the need to line up can make the real rate far lower"}, "doubts": ["A single product has to lose its energy in collisions, so at a reactor's low pressure the rate can be far lower, or the product may fall apart in another way."], "run_times": ["search over shapes, conformers and spins, with the learned potential OrbMol-v2, 3 runs (2 to 5 atoms): 8 to 18 s each on 4 vCPUs (AMD EPYC).", "ωB97X-D3(BJ) relaxations and vibrations, and single points in four functionals, in PySCF, 2 runs (2 to 5 atoms): 22 to 761 s each on 16 vCPUs (AMD EPYC).", "ωB97X-D3(BJ) relaxations and vibrations, and single points in four functionals, in PySCF (3 atoms): 33 s on 4 vCPUs (AMD EPYC).", "search for a reaction's path, with the learned potential OrbMol-v2 (5 atoms): 73 s on 16 vCPUs (AMD EPYC).", "ωB97X-D3(BJ) single points along a path, in PySCF (5 atoms): 149 s on 8 vCPUs (AMD EPYC).", "ωB97X-D3(BJ) relaxation of a complex, its vibrations, and single points in four functionals, in PySCF (5 atoms): 304 s on 8 vCPUs (AMD EPYC).", "CCSD(T) in a triple-zeta basis, and MP2 in that and a quadruple-zeta one, in PySCF, 2 runs (2 to 3 atoms): 40 to 59 s each on 4 vCPUs (AMD EPYC).", "CCSD(T) in a triple-zeta basis, and MP2 in that and a quadruple-zeta one, in PySCF (5 atoms): 308 s on 8 vCPUs (Intel Xeon)."]}